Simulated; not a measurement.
{"title": "Diffusion of O through W, as an interstitial", "series": ["Light impurities in W, between the sites", "O in elemental metals, between the sites"], "method": "Plane-wave PAW DFT in VASP 6.6.1, in a neutral periodic cell of the ideal crystal, of fixed size, with no spin–orbit coupling. The supercells have no spin, though PBEsol tested the guest's main structures for a moment. The learned potentials PET-MAD-S 1.6 and PET-OMAD-S 1.0 proposed structures and shaped the optimiser's steps, and give none of the values. r²SCAN relaxed them with quicker settings: a coarse 2×2×2 k-mesh, a smearing of 0.2 eV, a cutoff of 400 eV, and softer PAW datasets, some with fewer semicore shells. Those also gave the guest's force constants, by central differences with the host held still. Its final energies are single points at 500 eV, with the recommended or harder datasets, on a 5×5×5 mesh in the coarse mesh's density (Harris's energy), extrapolated from a smearing of 0.1 eV to none. For those each structure was given any symmetry that it had within 0.1 Å, and stretched to those datasets' lattice, which was relaxed at 800 eV. r²SCAN+rVV10, PBEsol and RPBE gave single points at those structures on the coarse mesh, stretched to each one's own lattice (for r²SCAN+rVV10 only to first order, by the pressure), and take r²SCAN's correction for the mesh and its force constants. Each relaxed its own gases and elements.", "search": "Between them the potentials found 4 forms and tried 73 paths. r²SCAN's runs on those that could matter numbered 6 for single points, 3 for relaxations and 3 for searches for saddles. Each new saddle that converged was followed down to its ends. Twenty random cases were searched again, harder and from another seed but with the same potentials. They gave no path that was over 0.02 eV (1%) lower. The guest may push out a host atom that stays near, but the crystal has no other defect. In a real film, grain boundaries are often much faster than the lattice.", "definitions": "A migration barrier is the highest saddle of the lowest path found on which the guest can travel without end in those directions, over its lowest form. Directions are on the conventional cell's three axes. The diffusivity is a lone interstitial's, from harmonic transition-state theory for each hop found, summed over the crystal's network of them. It counts only the guest's own vibrations, and leaves out the host's, tunnelling, recrossing, expansion, melting and changes of phase. The theory fails where a barrier is under a few kT, and an error of 0.1 eV is 0.75 decades at 400 °C. The activation energy and D₀ are those of the tangent to ln D against 1/kT. The permeability is the interstitials' steady flux times a film's thickness, with 1 bar of each named gas on one side and no guest on the other. It assumes a dilute solution, surfaces in equilibrium with the gases, and that no compound of the guest forms, so under a reactive gas it's only a coefficient, to be scaled down to the guest's real activity. A relaxation volume is the defect's swelling of the crystal at a fixed shape: the rise in the cell's pressure times its volume, over the bulk modulus for an even scaling of the perfect crystal. A free crystal's can differ much where the crystal is anisotropic or its atoms shift under pressure, and a small one even in sign. The strain energy is roughly what the even swelling would release, and hasn't been taken off.", "known_errors": "The main method was set against measurements of B, C, N or O in metals, few of which are the metals of chips: 17 activation energies were off by 11% on average (0.16 eV, at worst 0.59, and 8 too high), and their changes between hosts by 43%, with the right sign in 26 of the 27 large ones; 14 diffusivities were off by 1.3 decades on average (at worst 2.8, and 2 too high). That missed our marks for the diffusivities. Any other quantity here is unchecked. In tests, a still finer mesh moved barriers by up to 0.04 eV (3%) in eight cases, harder datasets at 600 eV by up to 0.01 eV (1%) in six, and a self-consistent density by as much in five. The fine mesh's own correction can be 0.2 eV (about 10%), so the path that the coarse one chose may not be quite the lowest. The cell's size wasn't tested. Relaxation volumes come from the coarse mesh, and were up to 12% off for five interstitials, and probably about 20% for copper's vacancy, though one doubtful test gave 50%. A hop that seemed to lie well under the highest had only one single point, which can miss its top.", "host": {"name": "W", "structure": "body-centred cubic", "space_group": "Im-3m (229)", "r²SCAN lattice constants, Å": [3.173, 3.173, 3.173], "r²SCAN bulk modulus, under a uniform stretch with no relaxation, GPa": 321, "supercell": "108 sites, about 13 Å or more from their images"}, "traps": "In r²SCAN, a vacancy binds this guest by 3.31 eV. Such traps lower the effective diffusivity, but not the steady permeation by interstitials.", "values": {"migration barrier in all three dimensions, eV": {"static": {"r²SCAN": 0.15, "r²SCAN+rVV10": 0.15, "PBEsol": 0.15, "RPBE": 0.17}, "with zero-point energies": {"r²SCAN": 0.12, "r²SCAN+rVV10": 0.11, "PBEsol": 0.12, "RPBE": 0.14}}, "agreement": "r²SCAN, r²SCAN+rVV10, PBEsol and RPBE put the lowest static barrier from 0.15 to 0.17 eV, a spread of 13% of r²SCAN's value.", "diffusivity": {"log₁₀ D, with D in m²/s": {"100 °C": {"r²SCAN": -8.8, "r²SCAN+rVV10": -8.7, "PBEsol": -8.9, "RPBE": -9.1}, "400 °C": {"r²SCAN": -8.0, "r²SCAN+rVV10": -7.9, "PBEsol": -8.0, "RPBE": -8.1}, "800 °C": {"r²SCAN": -7.6, "r²SCAN+rVV10": -7.5, "PBEsol": -7.6, "RPBE": -7.6}}, "activation energy at 400 °C, eV": {"r²SCAN": 0.15, "r²SCAN+rVV10": 0.14, "PBEsol": 0.15, "RPBE": 0.17}, "log₁₀ D₀ at 400 °C, with D₀ in m²/s": {"r²SCAN": -6.9, "r²SCAN+rVV10": -6.9, "PBEsol": -6.9, "RPBE": -6.9}}, "log₁₀ of the permeability, in atoms m⁻¹ s⁻¹": {"under O₂": {"100 °C": {"r²SCAN": 3.4, "r²SCAN+rVV10": 4.5, "PBEsol": 6.2, "RPBE": -1.4}, "400 °C": {"r²SCAN": 9.8, "r²SCAN+rVV10": 10.4, "PBEsol": 11.3, "RPBE": 7.1}, "800 °C": {"r²SCAN": 12.8, "r²SCAN+rVV10": 13.1, "PBEsol": 13.8, "RPBE": 11.1}}, "under H₂O and H₂": {"100 °C": {"r²SCAN": -24.9, "r²SCAN+rVV10": -23.8, "PBEsol": -24.1, "RPBE": -28.1}, "400 °C": {"r²SCAN": -4.8, "r²SCAN+rVV10": -4.2, "PBEsol": -4.3, "RPBE": -6.6}, "800 °C": {"r²SCAN": 4.7, "r²SCAN+rVV10": 5.1, "PBEsol": 5.0, "RPBE": 3.6}}}}, "the lowest form, in r²SCAN": {"form": "The guest lies 1.74 Å from the nearest site, which is one of W.", "guest's nearest atoms' distances, Å": {"W": [1.95, 1.95, 1.98, 1.98]}, "guest's Bader charge, e": -1.27, "guest's Bader volume, Å³": 7.5, "quanta of the guest's vibrations, meV": [53, 84, 97], "relaxation volume, Å³": 9.4, "strain energy of the fixed cell, eV": 0.05, "atoms around the guest (x y z from it, Å)": "W -1.79 0.00 0.77; W 1.79 0.00 0.77; W 0.00 -1.74 -0.94; W 0.00 1.74 -0.94; W 0.00 1.61 2.35; W 0.00 -1.61 2.35; W 1.61 0.00 -2.51; W -1.61 0.00 -2.51"}, "the highest saddle for travel in all three dimensions, in r²SCAN": {"on a hop in which": "the guest moves 1.0 Å", "form": "The guest lies 1.62 Å from the nearest site, which is one of W.", "guest's nearest atoms' distances, Å": {"W": [1.93, 1.93, 2.02, 2.28, 2.28]}, "guest's Bader charge, e": -1.3, "guest's Bader volume, Å³": 7.7, "quanta of the guest's vibrations across the path, meV": [57, 106], "relaxation volume, Å³": 8.8, "strain energy of the fixed cell, eV": 0.04, "atoms around the guest (x y z from it, Å)": "W -0.28 0.28 1.89; W -0.28 0.28 -1.89; W 1.43 -1.43 0.00; W 1.35 1.83 0.00; W -1.83 -1.35 0.00; W -1.88 1.88 0.00; W 2.95 0.24 -1.60; W -0.24 -2.95 -1.60; W -0.24 -2.95 1.60; W 2.95 0.24 1.60"}, "path": {"about": "These hops can be repeated without end, with any steps between forms that differ by under 0.35 Å, which are taken to have no barrier and aren't listed. Energies here are r²SCAN's with the quicker settings, which can be 0.1 eV or more off, over form A, which is the lowest. A form with no energy wasn't fully relaxed in DFT, and its shape may be a learned potential's.", "forms": {"A": {"energy, eV": 0.0, "form": "The guest lies 1.74 Å from the nearest site, which is one of W.", "guest's nearest atoms' distances, Å": {"W": [1.95, 1.95, 1.98, 1.98]}}}, "hops": [{"from": "A", "to": "A", "in which": "the guest moves 1.0 Å", "top, eV": 0.12}]}, "run_times": ["a perfect crystal, relaxed in r²SCAN in VASP, 3 runs (1 atoms): 56 to 120 s each on 32 vCPUs (AMD EPYC).", "a perfect crystal, relaxed in PBEsol in VASP, 2 runs (1 atoms): 42 to 55 s each on 32 vCPUs (AMD EPYC).", "a perfect crystal, relaxed in RPBE in VASP, 2 runs (1 atoms): 82 to 168 s each on 32 vCPUs (AMD EPYC, Intel Xeon).", "a perfect crystal, relaxed in r²SCAN+rVV10 in VASP, 2 runs (1 atoms): 68 to 73 s each on 32 vCPUs (AMD EPYC).", "a reference gas, relaxed in r²SCAN in VASP, with its vibrations, 3 runs (2 to 3 atoms): 197 to 478 s each on 16 vCPUs (AMD EPYC).", "a reference gas, relaxed in PBEsol in VASP, with its vibrations, 3 runs (2 to 3 atoms): 195 to 297 s each on 16 vCPUs (AMD EPYC, Intel Xeon).", "a reference gas, relaxed in RPBE in VASP, with its vibrations, 3 runs (2 to 3 atoms): 90 to 297 s each on 16 vCPUs (AMD EPYC, Intel Xeon).", "a reference gas, relaxed in r²SCAN+rVV10 in VASP, with its vibrations, 3 runs (2 to 3 atoms): 550 to 1,077 s each on 16 vCPUs (AMD EPYC).", "single points in r²SCAN and r²SCAN+rVV10 in VASP, with Bader charges by critic2, and r²SCAN's levels on the fine mesh, 3 runs (108 to 109 atoms): 3,841 to 10,052 s each on 32 vCPUs (AMD EPYC, Intel Xeon).", "a PBEsol single point in VASP, on the coarse mesh, 3 runs (108 to 109 atoms): 1,170 to 1,577 s each on 16 vCPUs (AMD EPYC, Intel Xeon).", "a RPBE single point in VASP, on the coarse mesh, 3 runs (108 to 109 atoms): 1,364 to 1,955 s each on 16 vCPUs (AMD EPYC, Intel Xeon).", "a search for forms and paths with the learned potential PET-MAD-S 1.6, which only proposes structures (109 atoms): 8,801 s on 8 vCPUs (AMD EPYC).", "a search for forms and paths with the learned potential PET-OMAD-S 1.0, which only proposes structures (109 atoms): 444 s on 8 vCPUs (AMD EPYC).", "the choice of the next runs, with any further paths from the learned potential PET-MAD-S 1.6, 4 runs: 2 to 4 s each on 4 vCPUs (AMD EPYC, Intel Xeon).", "a r²SCAN single point in VASP, to screen a proposed structure, 6 runs (109 atoms): 1,047 to 1,697 s each on 16 vCPUs (AMD EPYC).", "a r²SCAN relaxation in VASP, with the guest's force constants, 3 runs (109 atoms): 5,597 to 8,142 s each on 32 vCPUs (AMD EPYC, Intel Xeon).", "a r²SCAN search for a saddle in VASP, with the guest's force constants and a descent to its ends, 2 runs (109 atoms): 5,420 to 6,379 s each on 32 vCPUs (AMD EPYC).", "a r²SCAN search for a saddle in VASP, from an elastic band, with the guest's force constants and a descent to its ends (109 atoms): 8,006 s on 32 vCPUs (Intel Xeon).", "PBEsol single points in VASP, with and without spin, 2 runs (109 atoms): 3,133 to 3,159 s each on 16 vCPUs (AMD EPYC)."]}